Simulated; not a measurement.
{"reaction": "MoF5 + Al(CH3)2Cl → MoClF4 + Al(CH3)2F", "what": "Exchange of ligands in the gas: F on Mo changes places with Cl on the Al of Al(CH3)2Cl.", "about": "One reaction of two uncharged molecules in the gas. The first is a precursor for atomic layer or chemical vapour deposition, a fragment of one or the product of its earlier exchanges, and the other a co-reactant, etchant, by-product or radical that it may meet. Such reactions run where doses overlap, and are only analogues of those on a surface. The reaction was listed by rule, so the same pair may react faster in another way, and its molecules may never have been made. Each is taken as a monomer, though some, such as BH3 and many of Al's, dimerise. Formulas show which atoms are joined, and no multiple bonds.", "method": {"program": "PySCF 2.15.1, in Gaussian basis sets with density fitting. Elements beyond Kr have scalar-relativistic core potentials, and lighter ones no relativity.", "search": "The learned potential OrbMol-v2 searched each molecule's shapes, conformers and spins. It sought the path from random guesses with the bonds half made, and by drawing the free molecules together, and followed each saddle down on both sides. Isomers of one complex are taken to interconvert freely.", "structures": "The lowest few forms of each molecule and the lowest path's saddles were relaxed in ωB97X-D3(BJ), in def2-TZVP with def2-SVP on C and H. So were that path's intermediates, and the reactants' complex and the deepest one where the potential binds them by over 34 kJ/mol, in one whole spin. That functional also gave the harmonic vibrations (by finite differences), the dipoles, the Mayer bond orders and the Hirshfeld charges, whose free atoms are spherical, spin-restricted Hartree–Fock ones. A structure that is marked as repeated is ωB97X-V's instead, as are its vibrations.", "energies": "Single points on those structures in def2-TZVPD, with no counterpoise correction. ωB97M-V is the main method, and each molecule has the spin that is lowest in it. Open shells are unrestricted, and so is a singlet saddle, pair's complex or molecule with a partly filled d shell, where ωB97X-D3(BJ) finds that lower. Those states were tested for stability only in that functional, from which the others start. The d⁰ molecules of Cr, Ru and Os were tested too, unless a doubt says otherwise, but are taken as open shells only where all four functionals prefer that by 8 kJ/mol or more, since exact exchange favours it. Other singlet molecules are restricted and untested. r²SCAN has no exact exchange, and usually puts barriers too low. Spin–orbit coupling is left out, but for the levels of free O, OH and halogen atoms, which are from separate first-order PBE0 runs in our DFT code.", "CCSD(T)": "On restricted Hartree–Fock orbitals with a frozen core, in def2-TZVPP, plus MP2's change on going to def2-QZVPP. It isn't extrapolated to a complete basis. Transition metals' outer s and p shells, and the d shells of Ga to Br and In to I, are correlated in these valence bases with no counterpoise correction, which overbinds their saddles and complexes (by up to 26 kJ/mol, or 39%, in a few tests in MP2).", "thermal_terms": "Ideal gases at 1 bar, of rigid rotors with unscaled harmonic vibrations, each in one conformer. The entropy of modes under about 100 cm⁻¹ is damped by Grimme's formula. All the methods share these terms.", "rates": "Transition-state theory from the free reactants over each saddle, with Eckart's tunnelling. That is in series with their meeting, as hard spheres 5 Å across, and with the products' parting, by detailed balance with such a meeting (or for a single product, with its falling apart at kT/h). They're forward rates, in the limit of high pressure, with any complex in a steady state. An error of 10 kJ/mol changes one eightfold at 300 °C. The shared entropies' error can be tenfold too, and isn't in the spread."}, "known_errors": ["Against measurements on small molecules, ωB97M-V missed three of our five marks. Its reaction enthalpies are off by 7 kJ/mol on average (8%) in 27 cases with no transition metal, which passed, and by 20 (24%) in 14 with one, which missed. Its 16 rates of abstraction are off threefold on average, which passed. Its 12 other rates are off twentyfold, and their changes between like cases by 106%, which missed. The worst are its only two of transition metals: Ti(NMe2)4 with NH3 is ten million times too slow, for no known reason, and Fe(CO)4 with H2, which changes spin, 20,000 times too fast. Its 20 activation energies are off by 7 kJ/mol (42%), which missed. In that order CCSD(T), which lacks that Ti case, is off by 6%, 16%, elevenfold, eightfold and 21%. Four more cases have no calculated rate. Nearly all the rates are of silanes and germanes, and none is of Mo, W, Ru, Rh or Ir, nor of an exchange between centres, a silylation, an addition to an oxo or a transfer of O.", "In 47 random cases with a rate, most of them small, a separate search from other random starts gave one over ten times higher in 1 (2%), by 300,000 times, and over ten times lower in 2.", "DFT refines only the potential's lowest saddle for a stage, unless that fails. "], "molecules": {"MoF5": {"spin": "doublet", "reacting_bonds": ["Mo–F 1.81 Å, order 0.96"], "charges_e": ["Mo +1.08"], "dipole_D": 0.73, "symmetry_number": 2}, "Al(CH3)2Cl": {"spin": "singlet", "reacting_bonds": ["Al–Cl 2.11 Å, order 1.14"], "charges_e": ["Al +0.58"], "dipole_D": 2.18, "symmetry_number": 2}, "MoClF4": {"spin": "doublet", "reacting_bonds": ["Mo–Cl 2.21 Å, order 1.17"], "charges_e": ["Mo +0.98"], "dipole_D": 0.1, "symmetry_number": 2}, "Al(CH3)2F": {"spin": "singlet", "reacting_bonds": ["Al–F 1.67 Å, order 1.06"], "charges_e": ["Al +0.65"], "dipole_D": 1.97, "symmetry_number": 2}}, "reaction_enthalpy_at_298_K_kJ_mol": {"ωB97M-V": -23.2, "PW6B95-D3(BJ)": -30.0, "PBE0-D3(BJ)": -25.6, "r²SCAN-D4": -25.7, "CCSD(T)": -32.9, "range": "9.7 kJ/mol, 35% of their mean size", "signs": "agree"}, "of_which_zero_point_kJ_mol": 1.0, "reaction_entropy_at_298_K_J_mol_K": -4.3, "ωB97M-V_reaction_free_energy_at_1_bar_kJ_mol": {"100 °C": -21.9, "200 °C": -21.9, "300 °C": -22.0, "400 °C": -22.1}, "paths": [{"whole_spin": "doublet", "tries": 64, "path": "The lowest found. A lower one may exist.", "stages": [{"no_barrier": "On the potential the free reactants can fall together into an intermediate with both the old and the new bonds with no barrier. ωB97X-D3(BJ) single points at 23 places on that approach, from +6 to -175 kJ/mol over those molecules in their lowest spins, show none over 4 kJ/mol, though one between two of them wouldn't show, and that functional and basis tend to bind more than ωB97M-V does."}, {"no_barrier": "On the potential the free products can fall together into an intermediate with both the old and the new bonds with no barrier. ωB97X-D3(BJ) single points at 21 places on that approach, from -1 to -146 kJ/mol over those molecules in their lowest spins, show none over 4 kJ/mol, though one between two of them wouldn't show, and that functional and basis tend to bind more than ωB97M-V does."}]}], "rates": {"no_saddle": "The methods enter only by the reaction's free energy, so their agreement says nothing of the rate's error.", "°C": [100, 200, 300, 400], "log10_rate_constant_cm3_per_molecule_and_s": {"hard spheres": [-9.6, -9.5, -9.5, -9.4]}, "ωB97M-V_log10_chance_per_collision": [0.0, 0.0, 0.0, 0.0], "ωB97M-V_limited_at_300_°C_by": "the reactants' meeting, so this is only a ceiling, and the need to line up can make the real rate far lower"}, "doubts": ["Some of these results are doubtful; see the notes after them."], "notes_on_the_results": {"doubts": ["At 100 °C and 1 bar a complex's free energy in ωB97M-V is 76 kJ/mol under both the free reactants' and the products'. So once collisions have cooled it the pair can be held there, and the products may come far more slowly than this rate, which counts only free reactants."]}, "run_times": ["search over shapes, conformers and spins, with the learned potential OrbMol-v2, 4 runs (6 to 10 atoms): 19 to 28 s each on 4 vCPUs (AMD EPYC, Intel Xeon).", "ωB97X-D3(BJ) relaxations and vibrations, and single points in four functionals, in PySCF, 2 runs (6 atoms): 1,001 to 1,111 s each on 16 vCPUs (AMD EPYC).", "ωB97X-D3(BJ) relaxations and vibrations, and single points in four functionals, in PySCF, 2 runs (10 atoms): 127 to 141 s each on 4 vCPUs (AMD EPYC).", "search for a reaction's path, with the learned potential OrbMol-v2 (16 atoms): 356 s on 16 vCPUs (AMD EPYC).", "ωB97X-D3(BJ) single points along a path, in PySCF, 2 runs (16 atoms): 1,658 to 2,465 s each on 16 vCPUs (AMD EPYC, Intel Xeon).", "ωB97X-D3(BJ) relaxation of a complex, its vibrations, and single points in four functionals, in PySCF, 3 runs (16 atoms): 1,603 to 2,631 s each on 16 vCPUs (AMD EPYC).", "ωB97X-V relaxation of a complex, its vibrations, and single points in four functionals, in PySCF, 3 runs (16 atoms): 2,174 to 2,783 s each on 32 vCPUs (AMD EPYC, Intel Xeon).", "CCSD(T) in a triple-zeta basis, and MP2 in that and a quadruple-zeta one, in PySCF, 2 runs (6 atoms): 2,397 to 2,412 s each on 16 vCPUs (AMD EPYC).", "CCSD(T) in a triple-zeta basis, and MP2 in that and a quadruple-zeta one, in PySCF, 2 runs (10 atoms): 167 to 176 s each on 8 vCPUs (AMD EPYC)."]}